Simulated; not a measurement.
{"property": "segregation of a dopant, solute or vacancy to a planar fault", "host": "GaP", "host_structure": "zinc-blende", "fault": "antiphase boundary on (1 1 0)", "guest": "Se on a site of P, at a charge of +1", "series": ["Guests on sites of P at the antiphase boundary on (1 1 0) in zinc-blende GaP"], "definition": "A segregation energy is that of the cell with the guest at a site, less that with it at the reference, 8.7 Å from the fault's middle. A negative one means that the fault binds the guest. The two elements change places across the boundary, so that as built like atoms bond, as many of each. As the clean fault relaxed, its two sides moved 0.4 Å sideways from the ideal structure's. The cell has a uniform background of opposite charge, and no free carriers. The record is for this charge alone, which needn't be the stable one.", "method": "r²SCAN in VASP 6.6.1, with plane waves and PAW, in a fixed periodic cell of 216 sites, in which the faults lie 17 Å apart and the guest 10.9 Å from its images. The learned potential PET-MAD, which knows no charge, relaxed 20 starts, with the guest or its neighbours pushed off each site. r²SCAN relaxed every atom, from each ideal site, shaken and without symmetry. It took the PAW files P, Ga and Se, and our own optimiser moved the atoms. Any Bader charges are critic2's, on VASP's grid, and any moments are within the PAW spheres. The plane waves had a cutoff of 350 eV, with Gaussian smearing of 0.01 eV, and energies are taken to zero width. The k-mesh was 2×2×1, shifted off Γ. Each final structure was run with and without spin, unless it had closed shells and a gap of over 0.4 eV, and the lower state kept. HSE06 and PBEsol repeated the main sites as single points on r²SCAN's structures, at 350 and 350 eV. The structures were scaled by 1.001 for PBEsol, which brings the pure host to that functional's own volume. HSE06 began from r²SCAN's spin, at the one k-point (¼, ¼, ¼) and with a coarser grid for the orbitals, and its energies add r²SCAN's change from those to its own mesh and grid. There is no spin–orbit coupling, and no vibration or temperature. Neighbours are listed out to 2.89 Å, or to 1.22 times the nearest one's distance if that is more. The clean fault's and the perfect crystal's values are from smaller cells, with their own meshes and cutoffs. VASP's warning BRMIX is harmless where it comes from starting a charged cell with neutral atoms' densities.", "known_errors": "No segregation energy has been checked against a measurement. Wider or longer cells moved ten guests' energies by 0.003 eV (3%) on average, and at most by 0.019. A search with about three times the starts, and harder shakes, changed one of 32 cases drawn at random by over 0.01 eV: an interstitial H, by 0.08. None of those guests had a lone pair. Any checks and tests that are quoted were made in another program, our DFT code, on like cells. On 33 cases in semiconductors, the two programs' segregation energies differed on average by 0.005 eV (2%) in r²SCAN and 0.004 (2%) in HSE06, and at most by 0.04 of 1.5 eV.", "segregation_energy_on_the_site_nearest_the_fault's_middle_eV": {"r2SCAN": 0.528, "HSE06": 0.523, "PBEsol": 0.484}, "agreement": "The methods agree on the sign. They span 0.044, or 9% of their mean size.", "lowest_site_near_the_fault": {"height_ang": -2.93, "segregation_energy_eV": {"r2SCAN": -0.008, "HSE06": -0.01, "PBEsol": -0.013}}, "sites": [{"height_ang": -0.96, "segregation_energy_eV": {"r2SCAN": 0.528, "HSE06": 0.523, "PBEsol": 0.484}, "r2SCAN": {"without_the_guest": {"neighbours_ang": "1 P at 2.210, 2 Ga at 2.398, 1 Ga at 2.406"}, "neighbours_ang": "1 P at 2.330, 2 Ga at 2.580, 1 Ga at 2.605", "move_off_the_site_ang": 0.01, "bader_charge_e": -0.6, "gap_on_a_mesh_that_misses_the_band_edges_eV": 1.1}}, {"height_ang": -2.93, "segregation_energy_eV": {"r2SCAN": -0.008, "HSE06": -0.01, "PBEsol": -0.013}, "r2SCAN": {"without_the_guest": {"neighbours_ang": "1 Ga at 2.353, 3 Ga at 2.363"}, "neighbours_ang": "1 Ga at 2.512, 3 Ga at 2.523", "move_off_the_site_ang": 0.01, "bader_charge_e": -0.7, "gap_on_a_mesh_that_misses_the_band_edges_eV": 1.44}}, {"height_ang": -4.82, "segregation_energy_eV": {"r2SCAN": 0.002}, "r2SCAN": {"without_the_guest": {"neighbours_ang": "2 Ga at 2.367, 2 Ga at 2.378"}, "neighbours_ang": "2 Ga at 2.527, 2 Ga at 2.546", "move_off_the_site_ang": 0.01, "bader_charge_e": -0.7, "gap_on_a_mesh_that_misses_the_band_edges_eV": 1.42}}, {"height_ang": -6.78, "segregation_energy_eV": {"r2SCAN": 0.008}, "r2SCAN": {"without_the_guest": {"neighbours_ang": "2 Ga at 2.360, 2 Ga at 2.367"}, "neighbours_ang": "4 Ga at 2.525", "move_off_the_site_ang": 0.0, "bader_charge_e": -0.7, "gap_on_a_mesh_that_misses_the_band_edges_eV": 1.56}}, {"height_ang": 8.7, "role": "the reference", "stands_at_eV": 0.0, "r2SCAN": {"without_the_guest": {"neighbours_ang": "2 Ga at 2.368, 2 Ga at 2.374"}, "neighbours_ang": "2 Ga at 2.528, 2 Ga at 2.542", "move_off_the_site_ang": 0.0, "bader_charge_e": -0.7, "gap_on_a_mesh_that_misses_the_band_edges_eV": 1.56}}], "clean_fault_r2SCAN": {"energy_mJ_per_m2": 569, "expansion_along_the_normal_ang": 0.016, "volume_for_each_site_ang3": 20.44}, "perfect_crystal_r2SCAN": {"space_group": "F-43m (216)", "unstrained_cell_to_which_the_indices_refer": {"a_ang": 5.466, "b_ang": 5.466, "c_ang": 5.466, "alpha": 90.0, "beta": 90.0, "gamma": 90.0}, "bulk_modulus_at_fixed_shape_and_sites_GPa": 91, "unstrained_gap_on_its_own_denser_mesh_eV": 1.9}, "structures_r2SCAN": {"about": "The atoms are those nearest the guest, in Å from it, with z along the fault's normal.", "cell_ang": [[0.0, 10.933, 0.0], [-11.596, 0.0, 0.0], [0.0, 0.0, 34.819]], "at_a_height_of_-0.96_ang": ["Se 0.000 0.000 0.000", "P -0.001 1.128 2.039", "Ga -2.078 -1.529 0.060", "Ga 2.079 -1.529 0.059", "Ga 0.001 1.557 -2.088", "Ga 1.957 2.516 1.914", "Ga -1.959 2.516 1.914", "P -1.933 -2.668 -1.982", "P 1.936 -2.668 -1.983", "P 3.882 0.013 0.009", "P -3.883 0.013 0.009", "P 0.003 0.050 -3.884", "Ga -0.002 -0.394 3.912", "P -1.954 2.829 -1.970", "P 1.957 2.829 -1.970", "Ga 1.934 -2.999 1.952", "Ga -1.937 -2.998 1.951"], "at_the_reference": ["Se 0.000 0.000 0.000", "Ga -2.061 1.464 0.000", "Ga 2.060 1.465 0.001", "Ga 0.000 -1.456 -2.084", "Ga -0.001 -1.456 2.085", "P 3.879 -0.012 0.001", "P -1.952 -2.743 -1.930", "P 1.951 -2.743 -1.930", "P -3.880 -0.013 0.001", "P -1.952 -2.743 1.931", "P 1.951 -2.743 1.931", "P 1.934 2.748 -1.947", "P -1.934 2.748 -1.947", "P 1.933 2.748 1.949", "P -1.935 2.748 1.949", "P -0.001 0.012 -3.915", "P -0.001 0.011 3.917"]}, "run_times": ["r²SCAN relaxation of the perfect crystal, in VASP (2 atoms): 101 s on 16 vCPUs (AMD EPYC).", "a search of a boundary's structures on the learned potential PET-MAD (36 atoms): 53 s on 16 vCPUs (AMD EPYC).", "r²SCAN relaxation of a fault, with single points of it and of the perfect crystal, in VASP (36 atoms): 2,203 s on 32 vCPUs (AMD EPYC).", "a search of a guest's sites and forms on the learned potential PET-MAD (216 atoms): 94 s on 16 vCPUs (AMD EPYC).", "r²SCAN runs of the wide cell without a guest, in VASP, 2 runs (216 atoms): 1,032 to 2,933 s each on 32 vCPUs (AMD EPYC).", "r²SCAN relaxation and single point of a guest at one site, in VASP, 5 runs (216 atoms): 2,074 to 2,914 s each on 32 vCPUs (AMD EPYC).", "HSE06 single points on r²SCAN's structures, in VASP, 3 runs (216 atoms): 2,064 to 2,581 s each on 32 vCPUs (AMD EPYC).", "PBEsol search for the perfect crystal's volume, in VASP (2 atoms): 11 s on 16 vCPUs (AMD EPYC).", "PBEsol single points on r²SCAN's structures, in VASP, 3 runs (216 atoms): 197 to 350 s each on 32 vCPUs (AMD EPYC)."]}